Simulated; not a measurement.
{"material": "Pm-3m AuZn(110) on I-42d AgInSe₂(101)", "family": "metals on semiconductors and insulators", "design": {"substrate": "AgInSe2", "film": "AuZn", "fit": 1}, "method": "One abrupt interface between two stoichiometric slabs in vacuum, at 0 K, with the film strained to the substrate. Each crystal was relaxed beforehand in r²SCAN+rVV10 in VASP. The learned potential PET-MAD ranked its faces and endings, and with D3 chose the arrangement, and but for a ferromagnet set the film's thinning and inner displacements and each slab's far face, which DFT holds as they are. r²SCAN+rVV10 in our DFT code (PAW, 480 eV, dipole correction) relaxed up to 6 Å on each side of the interface, and the same atoms of each slab alone, for up to three pairs of endings. The values are those of the pair with the highest work of separation less what its two cuts cost in the potential. Band edges are those of the unstrained bulk crystals in HSE06, plus any spin–orbit shift from r²SCAN in VASP, lined up by the atoms' potentials in each slab's middle, and followed to the interface along any field there.", "check_against_measurements": {"summary": "The barriers were compared with published measurements on 249 pairs, whatever face was measured and with a pair's two barriers related by its measured gap, and were 0.45 eV off for electrons and 0.53 for holes (root mean square), with the largest misses on wide gaps. Their differences between two substrates under one metal beat predicting none, though for electrons only narrowly without the gaps of over 5 eV, but those between two metals on one substrate didn't: they were 0.44 eV off against 0.38, though 70% of those measured at 0.2 eV or more had the right sign. The works were compared with those of 62 pairs, mostly from liquid drops on ceramics or glass and then raised by 28% (the median by which the solid metals' calculated surface energies exceed their liquids' measured surface tensions), and were 0.76 J/m² too high on average, most of all on nitrides, SiC and diamond, and their differences were worse than predicting none (1.04 against 0.54 J/m²). The dipole is unchecked. Where two metals' barriers were calculated to differ by 0.65 eV or more, the measured difference was typically a third of that, so a ranking of metals is the calculation's, and may not hold in real contacts. The 25 electron barriers that were calculated at 0.6 eV or less, with 1.5 eV or more for holes, were 0.5 eV too low on average. About a fifth of the library was added after this comparison: most of its magnets, ordered alloys and semimetals, every crystal of over 24 atoms, and those with Pr, Nd or a noble gas. Eleven electron barriers with those metals, seven of them Cr's, were then 0.77 eV off, or 0.43 without Cr on BN, which was 2.2 eV too low. Three more were stopped unfinished.", "properties": {"electron barrier": {"bar": "missed, with an error in a change of substrate of 0.63 eV, against a bar of 0.40 and 1.31 for predicting no change", "least_change_taken_as_resolved": "0.65 eV"}, "hole barrier": {"bar": "missed, with an error in a change of substrate of 0.80 eV, against a bar of 0.40 and 1.71 for predicting no change", "least_change_taken_as_resolved": "0.8 eV"}}, "failed": {"a barrier's change between two metals on one substrate": "an error of 0.44 eV, against a bar of 0.40 and 0.38 for predicting no change", "work of separation": "an error in a change of 1.04 J/m², against a bar of 0.45 and 0.54 for predicting no change"}}, "warnings": ["Nothing tests whether the two crystals would react, or whether this interface could be grown. Other faces, endings or oxygen contents can give very different values."], "caution": "Some of these results are doubtful; see the notes after them.", "substrate": {"formula": "AgInSe2", "space_group": "I-42d", "lattice_lengths_A": [6.128, 6.128, 11.779], "face": "(101)", "cells_in_the_ending": 1, "outer_planes_before_relaxing": "Ag, Se at 0.7 Å, Ag at 1.4 Å, Se at 2.1 Å", "hse06_gap_eV": 0.88, "spin_orbit_coupling_included": true, "bare_ionisation_energy_eV": 5.85, "bare_electron_affinity_eV": 4.97}, "film": {"formula": "AuZn", "space_group": "Pm-3m", "lattice_lengths_A": [3.14, 3.14, 3.14], "face": "(110)", "cells_in_the_ending": 1, "outer_planes_before_relaxing": "AuZn, AuZn at 2.2 Å", "bare_work_function_eV": 4.95}, "fit": "6 cells of AuZn(110) on 2 of AgInSe₂(101), with [001] along [010], in 81.4 Å² and 152 atoms; the film is strained by −0.3% and −2.4% in the plane and +2.0% along its normal", "values": {"electron_barrier_eV": -0.07, "hole_barrier_eV": 0.96, "work_of_separation_J_per_m2": 0.97, "shortest_distance_across_A": 2.51, "interface_dipole_eV": 0.06}, "standard_errors": {"electron_barrier_eV": 0.2, "hole_barrier_eV": 0.2}, "definitions": {"electron_barrier_eV": "The substrate's conduction edge less the Fermi level.", "hole_barrier_eV": "The Fermi level less the substrate's valence edge.", "work_of_separation_J_per_m2": "The energy to part the interface into two relaxed slabs, with the film still strained.", "shortest_distance_across_A": "The shortest distance between an atom of the substrate and one of the film.", "interface_dipole_eV": "How far joining raises the film's levels against the substrate's, from where a common vacuum level puts them.", "standard_errors": "Rough allowances for tied endings, a field in a slab or charge in r²SCAN's bands. They aren't statistical, and leave out the method's own error."}, "search": ["the learned potential PET-MAD, with D3's dispersion, relaxed 32 placings of 2 pairs of endings, and has a work of separation of 1.00 J/m² for this one", "AgInSe₂ ends, before relaxing and in one cell of its face, in Ag, Se at 0.7 Å, Ag at 1.4 Å, Se at 2.1 Å", "AuZn ends, before relaxing and in one cell of its face, in AuZn, AuZn at 2.2 Å"], "other_endings": ["in the same DFT with AgInSe₂ ending in Se, In at 0.7 Å, Se at 1.3 Å, In at 2.0 Å, which ranks 0.12 J/m² behind: electron barrier 0.01 eV, hole barrier 0.87 eV, dipole −0.12 eV and work of separation 0.85 J/m²"], "bonding": "shortest distance across 2.51 Å (Zn–Se, the film's atom first); contacts within 1.17 times their covalent radii and 0.7 Å of both atoms' shortest: Zn–Se 2.5 per nm² at 2.51 Å, Zn–Ag 4.9 per nm² at 2.66–2.70 Å, Au–Ag 9.8 per nm² at 2.73–3.10 Å, Au–Se 1.2 per nm² at 2.97 Å", "structure": {"cell_A": [[6.128, 0.0, 0.0], [0.0, 13.278, 0.0], [0.0, 0.0, 53.76]], "symbols": "Se In Se In Se Ag Se Ag Se In Se In Se Ag Se Ag Se In Se In Se Ag Se Ag Se In Se In Se Ag Se Ag Se In Se In Se Ag Se Ag Se In Se In Se Ag Se Ag Se In Se In Se Ag Se Ag Se In Se In Se Ag Se Ag Se In Se In Se Ag Se Ag Se In Se In Se Ag Se Ag Au Zn Au Zn Au Zn Au Zn Au Zn Au Zn Au Zn Au Zn Au Zn Au Zn Au Zn Au Zn Au Zn Au Zn Au Zn Au Zn Au Zn Au Zn Au Zn Au Zn Au Zn Au Zn Au Zn Au Zn Au Zn Au Zn Au Zn Au Zn Au Zn Au Zn Au Zn Au Zn Au Zn Au Zn Au Zn Au Zn", "substrate_atoms": 80, "positions_from_the_learned_potential_A": [[4.74, 5.17, 7.29], [2.66, 0.45, 8.58], [1.49, 2.68, 8.2], [3.05, 4.54, 9.1], [1.71, 6.67, 9.95], [0.23, 2.18, 10.43], [4.53, 3.96, 11.19], [6.11, 5.97, 11.83], [1.53, 1.38, 12.59], [3.06, 3.38, 13.24], [1.56, 5.39, 13.92], [6.13, 0.77, 14.6], [4.6, 2.76, 15.25], [6.13, 4.79, 15.96], [1.5, 0.17, 16.64], [3.06, 2.18, 17.32], [1.53, 4.21, 18.02], [3.06, 6.21, 18.67], [4.63, 1.58, 19.35], [6.13, 3.59, 20.03], [4.6, 5.59, 20.68], [3.06, 0.98, 21.39], [1.5, 3.0, 22.07], [3.06, 5.01, 22.75], [4.6, 0.4, 23.46], [6.13, 2.4, 24.11], [4.63, 4.41, 24.79], [6.13, 6.42, 25.47], [1.53, 1.78, 26.12], [3.06, 3.81, 26.83], [1.5, 5.82, 27.51], [6.13, 1.2, 28.19], [4.65, 3.27, 28.87], [6.13, 5.29, 29.58], [1.45, 0.59, 30.35], [3.05, 2.62, 30.79], [1.69, 4.75, 31.54], [0.64, 12.99, 32.78], [4.52, 1.54, 32.64], [0.11, 3.46, 33.07], [1.68, 11.81, 7.29], [5.73, 7.09, 8.58], [4.56, 9.32, 8.2], [6.11, 11.18, 9.1], [4.78, 0.04, 9.95], [3.29, 8.82, 10.43], [1.47, 10.6, 11.19], [3.05, 12.61, 11.83], [4.6, 8.02, 12.59], [6.13, 10.02, 13.24], [4.63, 12.03, 13.92], [3.06, 7.4, 14.6], [1.53, 9.4, 15.25], [3.06, 11.43, 15.96], [4.56, 6.81, 16.64], [6.13, 8.82, 17.32], [4.6, 10.85, 18.02], [6.13, 12.85, 18.67], [1.56, 8.22, 19.35], [3.06, 10.23, 20.03], [1.53, 12.23, 20.68], [6.13, 7.62, 21.39], [4.56, 9.63, 22.07], [6.13, 11.65, 22.75], [1.53, 7.04, 23.46], [3.06, 9.04, 24.11], [1.56, 11.05, 24.79], [3.06, 13.06, 25.47], [4.6, 8.42, 26.12], [6.13, 10.45, 26.83], [4.56, 12.46, 27.51], [3.06, 7.84, 28.19], [1.58, 9.87, 28.82], [3.0, 11.95, 29.49], [4.51, 7.2, 30.4], [6.04, 9.28, 30.7], [4.85, 11.5, 31.27], [3.28, 6.68, 32.8], [1.44, 8.92, 32.77], [3.05, 11.0, 32.98], [4.79, 9.47, 46.38], [0.2, 11.68, 46.47], [4.8, 11.68, 44.11], [0.2, 9.47, 44.14], [4.8, 9.47, 41.88], [0.2, 11.69, 41.88], [4.79, 11.67, 39.65], [0.31, 9.52, 39.62], [4.84, 9.52, 37.52], [0.14, 11.81, 37.37], [4.86, 11.89, 35.01], [0.09, 9.63, 34.74], [4.79, 5.04, 46.38], [0.2, 7.26, 46.47], [4.8, 7.26, 44.11], [0.2, 5.05, 44.14], [4.8, 5.05, 41.88], [0.2, 7.26, 41.88], [4.8, 7.35, 39.65], [0.18, 5.08, 39.67], [4.77, 5.22, 37.46], [0.23, 7.36, 37.35], [4.86, 7.34, 35.07], [0.2, 5.15, 35.15], [4.79, 0.62, 46.38], [0.2, 2.83, 46.47], [4.8, 2.83, 44.11], [0.2, 0.62, 44.14], [4.8, 0.62, 41.88], [0.2, 2.83, 41.88], [4.81, 2.86, 39.68], [0.12, 0.63, 39.57], [4.69, 0.69, 37.13], [0.18, 2.89, 37.46], [4.73, 2.99, 35.33], [0.31, 0.86, 35.15], [1.73, 9.47, 46.38], [3.26, 11.68, 46.47], [1.73, 11.68, 44.11], [3.26, 9.47, 44.14], [1.73, 9.47, 41.88], [3.27, 11.69, 41.88], [1.74, 11.76, 39.62], [3.15, 9.51, 39.57], [1.65, 9.63, 37.03], [3.3, 11.72, 37.34], [1.71, 11.9, 35.2], [3.52, 9.59, 35.19], [1.73, 5.04, 46.38], [3.26, 7.26, 46.47], [1.73, 7.26, 44.11], [3.26, 5.05, 44.14], [1.73, 5.05, 41.88], [3.27, 7.26, 41.88], [1.73, 7.26, 39.63], [3.27, 5.08, 39.68], [1.73, 5.11, 37.48], [3.23, 7.41, 37.39], [1.75, 7.28, 35.18], [3.3, 5.17, 35.06], [1.73, 0.62, 46.38], [3.26, 2.83, 46.47], [1.73, 2.83, 44.11], [3.26, 0.62, 44.14], [1.73, 0.62, 41.88], [3.27, 2.83, 41.88], [1.72, 2.83, 39.68], [3.33, 0.64, 39.61], [1.76, 0.68, 37.47], [3.27, 2.93, 37.51], [1.81, 2.98, 35.29], [3.13, 0.76, 34.58]], "relaxed_positions_A": [[4.74, 5.17, 7.29], [2.66, 0.45, 8.58], [1.49, 2.68, 8.2], [3.05, 4.54, 9.1], [1.71, 6.67, 9.95], [0.23, 2.18, 10.43], [4.53, 3.96, 11.19], [6.11, 5.97, 11.83], [1.53, 1.38, 12.59], [3.06, 3.38, 13.24], [1.56, 5.39, 13.92], [6.13, 0.77, 14.6], [4.6, 2.76, 15.25], [6.13, 4.79, 15.96], [1.5, 0.17, 16.64], [3.06, 2.18, 17.32], [1.53, 4.21, 18.02], [3.06, 6.21, 18.67], [4.63, 1.58, 19.35], [6.13, 3.59, 20.03], [4.6, 5.59, 20.68], [3.06, 0.98, 21.39], [1.5, 3.0, 22.07], [3.06, 5.01, 22.75], [4.6, 0.4, 23.46], [6.13, 2.4, 24.11], [4.63, 4.41, 24.79], [6.13, 6.42, 25.47], [1.53, 1.78, 26.12], [3.06, 3.81, 26.83], [1.5, 5.82, 27.51], [6.13, 1.2, 28.19], [4.64, 3.27, 28.86], [6.13, 5.28, 29.58], [1.44, 0.58, 30.34], [3.05, 2.6, 30.8], [1.68, 4.72, 31.54], [0.67, 12.94, 32.83], [4.51, 1.49, 32.64], [0.13, 3.41, 33.11], [1.68, 11.81, 7.29], [5.73, 7.09, 8.58], [4.56, 9.32, 8.2], [6.11, 11.18, 9.1], [4.78, 0.04, 9.95], [3.29, 8.82, 10.43], [1.47, 10.6, 11.19], [3.05, 12.61, 11.83], [4.6, 8.02, 12.59], [6.13, 10.02, 13.24], [4.63, 12.03, 13.92], [3.06, 7.4, 14.6], [1.53, 9.4, 15.25], [3.06, 11.43, 15.96], [4.56, 6.81, 16.64], [6.13, 8.82, 17.32], [4.6, 10.85, 18.02], [6.13, 12.85, 18.67], [1.56, 8.22, 19.35], [3.06, 10.23, 20.03], [1.53, 12.23, 20.68], [6.13, 7.62, 21.39], [4.56, 9.63, 22.07], [6.13, 11.65, 22.75], [1.53, 7.04, 23.46], [3.06, 9.04, 24.11], [1.56, 11.05, 24.79], [3.06, 13.06, 25.47], [4.6, 8.42, 26.12], [6.13, 10.45, 26.83], [4.56, 12.46, 27.51], [3.06, 7.84, 28.19], [1.57, 9.86, 28.82], [2.98, 11.94, 29.5], [4.5, 7.16, 30.39], [6.04, 9.23, 30.73], [4.89, 11.49, 31.2], [3.31, 6.68, 32.84], [1.48, 8.95, 32.77], [3.12, 11.01, 33.01], [4.81, 9.48, 46.45], [0.22, 11.69, 46.54], [4.81, 11.69, 44.18], [0.22, 9.48, 44.22], [4.82, 9.48, 41.96], [0.22, 11.69, 41.96], [4.81, 11.64, 39.71], [0.35, 9.51, 39.66], [4.86, 9.52, 37.57], [0.16, 11.79, 37.42], [4.88, 11.9, 35.04], [0.1, 9.62, 34.76], [4.81, 5.05, 46.45], [0.22, 7.27, 46.54], [4.81, 7.26, 44.18], [0.22, 5.05, 44.22], [4.82, 5.05, 41.96], [0.22, 7.27, 41.96], [4.82, 7.37, 39.72], [0.2, 5.08, 39.72], [4.8, 5.2, 37.51], [0.25, 7.34, 37.39], [4.86, 7.32, 35.12], [0.22, 5.14, 35.17], [4.81, 0.62, 46.45], [0.22, 2.84, 46.54], [4.81, 2.84, 44.18], [0.22, 0.63, 44.22], [4.82, 0.63, 41.96], [0.22, 2.84, 41.96], [4.83, 2.87, 39.73], [0.12, 0.62, 39.63], [4.71, 0.68, 37.17], [0.19, 2.89, 37.49], [4.74, 2.97, 35.35], [0.34, 0.84, 35.19], [1.75, 9.48, 46.45], [3.28, 11.69, 46.54], [1.75, 11.69, 44.18], [3.28, 9.48, 44.22], [1.75, 9.48, 41.96], [3.28, 11.69, 41.96], [1.75, 11.77, 39.69], [3.16, 9.51, 39.62], [1.67, 9.59, 37.07], [3.32, 11.71, 37.39], [1.73, 11.87, 35.21], [3.54, 9.59, 35.22], [1.75, 5.05, 46.45], [3.28, 7.27, 46.54], [1.75, 7.26, 44.18], [3.28, 5.05, 44.22], [1.75, 5.05, 41.96], [3.28, 7.27, 41.96], [1.75, 7.25, 39.69], [3.29, 5.07, 39.74], [1.75, 5.1, 37.52], [3.25, 7.39, 37.43], [1.78, 7.27, 35.2], [3.33, 5.15, 35.06], [1.75, 0.62, 46.45], [3.28, 2.84, 46.54], [1.75, 2.84, 44.18], [3.28, 0.63, 44.22], [1.75, 0.63, 41.96], [3.28, 2.84, 41.96], [1.74, 2.8, 39.72], [3.38, 0.63, 39.66], [1.78, 0.67, 37.53], [3.3, 2.92, 37.55], [1.83, 2.98, 35.34], [3.13, 0.73, 34.6]], "largest_force_eV_per_A": 0.068}, "notes_on_the_results": {"known_limit": "Against measurements of liquid metals on crystals with a gap, this method's works of separation did worse than predicting no change. They are those of ideal, clean faces, and can be many times the measured ones, above all on diamond, SiC and nitrides. Where a line on other endings gives only their values, their warnings weren't printed. Such an ending may have a field, charge in its bands, next to no gap or rearranged atoms, as about half of those in a test of junctions did. Our DFT code often warns that a k-mesh, which is shifted off Γ, lacks the crystal's symmetry. For 107 bulk crystals with that warning, the HSE06 gaps were within 0.1 eV of VASP's. Its effect on the slabs is untested. ", "warnings": ["The Fermi level has reached r²SCAN's own conduction band, whose carriers hold it back, so the barriers are less sure. The edges are read just behind the relaxed atoms.", "A negative barrier's size isn't reliable, since the edges were corrected after the charge had settled, and the k-mesh misses the band's extremum. It means that there is little or no barrier, and that the other is about the gap."]}, "run_times": ["structure search with the learned potential PET-MAD and D3 (152 atoms): 276 s on 16 vCPUs (AMD EPYC).", "r²SCAN+rVV10 potentials and edges of a bulk crystal in our DFT code (8 atoms): 7 s on 16 vCPUs (AMD EPYC).", "HSE06 band edges of a bulk crystal in our DFT code (8 atoms): 14 s on 16 vCPUs (AMD EPYC).", "r²SCAN+rVV10 relaxation of a slab in our DFT code, 5 runs (72 to 152 atoms): 73 to 1,916 s each on 16 vCPUs (AMD EPYC, Intel Xeon).", "r²SCAN+rVV10 single point of a slab in our DFT code, 2 runs (152 atoms): 387 to 395 s each on 60 vCPUs (AMD EPYC).", "r²SCAN+rVV10 single point of a slab in our DFT code, 3 runs (72 to 80 atoms): 111 to 183 s each on 16 vCPUs (AMD EPYC)."]}